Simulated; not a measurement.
{"formula": "La3Ni2Pt13", "space_group": "P6/mmm", "property": "magnetocrystalline anisotropy and orbital moments", "method": {"name": "r²SCAN with spin–orbit coupling, by second variation with a local stand-in for r²SCAN's exchange–correlation kernel in the spins' response", "program": "dft", "known_error": "On 20 ferromagnetic metals in our tests, given their measured structures and orders, it had the measured easy direction for 15 and the anisotropy constant within a factor of two for 10, but another order can reverse its sign."}, "notes": ["Orbital moments are means over a site's atoms, within atomic spheres, in second variation, and positive where parallel to the atom's spin.", "The finest k-mesh has 3,969 points, with 179 empty bands and a smearing of 0.1 eV.", "The anisotropy is for 0 K, and includes the dipolar energy. We haven't tested the orbital moments against measurements.", "An element's sites are numbered as they come in the structure."], "caution": "Some of these results are doubtful; see the notes after them.", "structure": {"cell": {"a": 5.398, "c": 12.879}, "sites": [["La", "1a", 0, 0, 0], ["La", "2e", 0, 0, 0.3321], ["Ni", "2c", "1/3", "2/3", 0], ["Pt", "3g", 0.5, 0, 0.5], ["Pt", "4h", "1/3", "2/3", 0.3282], ["Pt", "6i", 0.5, 0, 0.1551]], "relaxed_in": "r²SCAN", "starting_structure": "a guess, made by putting other elements into another crystal's structure, and relaxing or resizing it with learned potentials"}, "values": {"anisotropy_constant_MJ_per_m3": 0.086, "anisotropy_energy_meV_per_magnetic_atom": 0.087, "easy_axis": "c", "direction_is_clear_of_the_k_point_error": true, "orbital_moments_μB": {"spins along c": {"Ni": 0.018, "Pt1": 0.009, "Pt2": 0.003, "Pt3": 0.011}, "spins along a": {"Ni": 0.003, "Pt1": 0.009, "Pt2": 0.006, "Pt3": 0.014}}}, "ground_state": {"method": "r²SCAN", "program": "dft", "energy_above_hull_meV_per_atom": 0, "magnetic_order": "ferromagnetic", "kind_of_order_is_decided_in_this_method": false}, "notes_on_the_results": {"notes": ["Spin–orbit coupling is added to the collinear state by second variation. In r²SCAN the spin moments within atomic spheres are Ni 0.45, Pt1 −0.05, Pt2 −0.03, Pt3 0.07 μB.", "The easy axis is c. Spins at right angles to it, along a, cost 0.087 meV per magnetic atom more, so K = 0.086 MJ/m³, to within about 0.028 from the k-points and their smearing.", "In meV per magnetic atom, the energy along a less that along c is made of +0.089 from spin–orbit coupling in second variation and −0.002 from the dipolar fields of every atom's moment (without a sample's shape). Half the change in each element's spin–orbit energy is La −0.006, Ni +0.043, Pt +0.007. That splits what two elements cause together equally between them, and would add up to the first part if second order were exact. Here the shares add up to +0.044, which is far from it, so they are at best a rough guide to which element causes the anisotropy.", "The DFT code's own check of how the spins respond is poor here, so second variation may be far off a self-consistent result.", "The remaining notes are on the crystal's structure and ground state.", "The magnetic order is undecided, since the lowest states are too close to rank with confidence. DFT often gives a metal weak moments that the real one lacks, so this one's may not be real."]}, "run_times": {"this_property": ["r²SCAN single point with force-theorem magnetic anisotropy, 3 runs (18 atoms, 147 k-points, spin-polarised): from 58 s to 5.7 min (3,969-point k-mesh for the non-self-consistent bands) on 16 vCPUs (AMD EPYC), summing to 9.0 min.", "pymatgen, Ewald sums of magnetic dipoles: 1 s on 4 vCPUs (Intel Xeon).", "Together these used 2.4 vCPU-hours."]}}